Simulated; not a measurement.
{"series": "The size of Be on a site of Ga in crystals with a gap, at the charge 0", "what_changes": "the host", "about": "These values are gathered from the members' own records, and the series may have further members that aren't given here. A pair of members is compared in the methods that have both. The methods disagree on it if two put it in opposite orders, each by more than any stated margin, and it's otherwise too close to tell if one is within that margin. Signs are counted likewise. A percentage is null where the mean size is within the margin. Agreement between methods doesn't show that they're right.", "quantities": [{"quantity": "the relaxation volume, in Å³", "methods_and_checks": ["Plane-wave PAW DFT, from supercells' stresses, with each method on its own lattice. Against measurements, and as a share of their mean size, HSE06 missed the volumes of 12 dopants in Si, Ge, GaAs and diamond by 20% on average, the pressure shifts of 16 levels in Si, Ge, GaAs and InP by 19%, and the traceless dipoles of 6 defects in Si and diamond by 26%, with every clear sign right. Most of those levels' shifts are largely the band's own. No other host was checked, and so no oxide or nitride."], "members": [{"member": "wurtzite GaN", "HSE06": -3.4, "DD-r²SCAN": -3.2, "r²SCAN": -4.1}, {"member": "β-Ga2O3", "HSE06": -6.3, "DD-r²SCAN": -6.0, "r²SCAN": -7.0}], "agreement": {"margin": 0.7, "all methods": {"on_each_member's_sign": {"agree": 2, "disagree": 0}, "on_each_pair's_order": {"agree": 1, "disagree": 0}}, "DD-r²SCAN against HSE06": {"on_each_member's_sign": {"agree": 2, "disagree": 0}, "on_each_pair's_order": {"agree": 1, "disagree": 0}, "mean_difference": 0.25, "mean_absolute_difference_as_percent_of_the_mean_size": 5.2, "mean_absolute_difference_in_changes_between_members_as_percent_of_their_mean_size": 3.4}, "r²SCAN against HSE06": {"on_each_member's_sign": {"agree": 2, "disagree": 0}, "on_each_pair's_order": {"agree": 1, "disagree": 0}, "mean_difference": -0.7, "mean_absolute_difference_as_percent_of_the_mean_size": 14.4, "mean_absolute_difference_in_changes_between_members_as_percent_of_their_mean_size": 0.0}}}]}